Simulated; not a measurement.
{"material": "Fm-3m Li₂O(111) on F-43m TiCoSb(110)", "family": "junctions of semiconductors and insulators", "design": {"substrate": "TiCoSb", "film": "Li2O", "fit": 1}, "method": "One abrupt interface between two stoichiometric slabs in vacuum, at 0 K, with the film strained to the substrate. Indices are on the axes of each space group's standard setting. Each crystal was relaxed beforehand in r²SCAN+rVV10 in VASP. The learned potential PET-MAD ranked its faces and endings, and with D3 chose the arrangement, and but for magnetic metals and some other magnets set the film's thinning and inner displacements and each slab's far face, which DFT holds as they are. r²SCAN+rVV10 in our DFT code (PAW, 480 eV, dipole correction) relaxed up to 6 Å on each side of the interface, and the same atoms of each slab alone, for up to three pairs of endings. The values are those of the pair with the highest work of separation less the cost of its two cuts, which is the potential's less what the bare slabs gain in DFT. Band edges are those of the unstrained bulk crystals in HSE06, plus any spin–orbit shift from r²SCAN in VASP, lined up by the atoms' potentials in each slab's middle, and followed to the interface along any field there.", "check_against_measurements": {"summary": "The valence offsets were compared with published measurements on 103 pairs, whatever face was measured, and the conduction offsets on 40, many of them derived from measured gaps. They were 0.91 and 0.93 eV off (root mean square). Half of the valence offsets were within 0.38 eV, but 19 missed by over 1 eV, and the worst by 3.9 eV. Sorted afterwards, those with a face that is said to be made neutral by a partly filled plane, or with a warning of a field, did no better than predicting no change, and those with a gap of over 6 eV were about 1.2 eV off. The work and the dipole are unchecked. About a fifth of the library was added after this comparison: most of its magnets, ordered alloys and semimetals, every crystal of over 24 atoms, and those with Pr, Nd or a noble gas.", "properties": {"valence offset": {"bar": "missed, with a mean error in a change of 0.92 eV, against a bar of 0.35 and 1.76 for predicting no change", "least_change_taken_as_resolved": "0.95 eV"}, "conduction offset": {"bar": "missed, with a mean error in a change of 0.70 eV, against a bar of 0.35 and 1.42 for predicting no change", "least_change_taken_as_resolved": "0.95 eV"}}}, "known_limit": "Our DFT code often warns that a k-mesh, which is shifted off Γ, lacks the crystal's symmetry. For 107 bulk crystals with that warning, the HSE06 gaps were within 0.1 eV of VASP's. Its effect on the slabs is untested.", "warnings": ["Nothing tests how far the two crystals would react in time, or whether this interface could be grown. Other faces, endings or oxygen contents can give very different values."], "caution": "Some of these results are doubtful; see the notes after them.", "substrate": {"formula": "TiCoSb", "space_group": "F-43m", "lattice_lengths_A": [5.84, 5.84, 5.84], "face": "(110)", "cells_in_the_ending": 1, "outer_planes_before_relaxing": "TiCoSb, TiCoSb at 2.1 Å", "on_the_relaxed_bare_face": "each element's outermost atom lies at a depth of 0.0 Å for Sb, 0.4 Å for Ti and 0.4 Å for Co", "hse06_gap_eV": 1.4, "r2scan_rvv10_gap_without_spin_orbit_coupling_eV": 1.21, "spin_orbit_coupling_included": true, "bare_ionisation_energy_eV": 4.84, "bare_electron_affinity_eV": 3.44}, "film": {"formula": "Li2O", "space_group": "Fm-3m", "lattice_lengths_A": [4.565, 4.565, 4.565], "face": "(111)", "cells_in_the_ending": 1, "outer_planes_before_relaxing": "Li, O at 0.7 Å, Li at 1.3 Å, Li at 2.6 Å", "on_the_relaxed_bare_face": "each element's outermost atom lies at a depth of 0.0 Å for Li and 0.6 Å for O", "note": "The lattice lengths are the unstrained crystal's, and the bare levels the strained film's.", "hse06_gap_eV": 6.67, "r2scan_rvv10_gap_without_spin_orbit_coupling_eV": 5.72, "spin_orbit_coupling_included": false, "bare_ionisation_energy_eV": 4.95, "bare_electron_affinity_eV": -1.72}, "fit": "8 cells of Li₂O(111) on 3 of TiCoSb(110), with [1-21] along [001], in 72.3 Å² and 267 atoms; the film is strained by +4.5% and −4.0% in the plane and +0.2% along its normal", "values": {"valence_offset_eV": -2.82, "conduction_offset_eV": 2.45, "work_of_separation_J_per_m2": 0.91, "shortest_distance_across_A": 1.89, "interface_dipole_eV": -2.71, "alignment": "straddling (type I), with the lower conduction edge in TiCoSb and the higher valence edge in TiCoSb"}, "standard_errors": {}, "definitions": {"valence_offset_eV": "The film's valence edge less the substrate's.", "conduction_offset_eV": "The film's conduction edge less the substrate's.", "work_of_separation_J_per_m2": "The energy to part the interface into two relaxed slabs, with the film still strained.", "shortest_distance_across_A": "The shortest distance between an atom of the substrate and one of the film.", "interface_dipole_eV": "How far joining raises the film's levels against the substrate's, from where a common vacuum level puts them."}, "search": ["the learned potential PET-MAD, with D3's dispersion, relaxed 32 placings, and has a work of separation of 1.19 J/m² for this one", "TiCoSb ends, before relaxing and in one cell of its face, in TiCoSb, TiCoSb at 2.1 Å", "Li₂O ends, before relaxing and in one cell of its face, in Li, O at 0.7 Å, Li at 1.3 Å, Li at 2.6 Å"], "other_endings": [], "bonding": "shortest distance across 1.89 Å (O–Ti, the film's atom first); contacts within 1.17 times their covalent radii and 0.7 Å of both atoms' shortest: O–Ti 2.8 per nm² at 1.89 Å, Li–Sb 12.4 per nm² at 2.63–3.09 Å, Li–Co 5.5 per nm² at 2.78–2.95 Å, Li–Ti 1.4 per nm² at 3.23 Å", "structure": {"cell_A": [[0.0, 5.84, 0.0], [-12.387, 0.0, 0.0], [0.0, 0.0, 53.76]], "symbols": "Ti Co Sb Ti Co Sb Ti Co Sb Ti Co Sb Ti Co Sb Ti Co Sb Ti Co Sb Ti Co Sb Ti Co Sb Ti Co Sb Ti Co Sb Ti Co Sb Ti Co Sb Ti Co Sb Ti Co Sb Ti Co Sb Ti Co Sb Ti Co Sb Ti Co Sb Ti Co Sb Ti Co Sb Ti Co Sb Ti Co Sb Ti Co Sb Ti Co Sb Ti Co Sb Ti Co Sb Ti Co Sb Ti Co Sb Ti Co Sb Ti Co Sb Ti Co Sb Ti Co Sb Li O Li Li O Li Li O Li Li O Li Li O Li Li O Li Li O Li Li O Li Li O Li Li O Li Li O Li Li O Li Li O Li Li O Li Li O Li Li O Li Li O Li Li O Li Li O Li Li O Li Li O Li Li O Li Li O Li Li O Li Li O Li Li O Li Li O Li Li O Li Li O Li Li O Li Li O Li Li O Li Li O Li Li O Li Li O Li Li O Li Li O Li Li O Li Li O Li Li O Li Li O Li Li O Li Li O Li Li O Li Li O Li Li O Li Li O Li Li O Li Li O Li Li O Li Li O Li Li O Li Li O Li Li O Li Li O Li Li O Li", "substrate_atoms": 99, "positions_from_the_learned_potential_A": [[-8.26, 5.75, 6.96], [-6.2, 4.3, 6.99], [-8.26, 2.81, 6.64], [-6.19, 2.92, 8.8], [-8.26, 1.41, 8.87], [-6.2, 5.84, 8.92], [-8.26, 5.83, 10.95], [-6.2, 4.37, 10.96], [-8.26, 2.91, 10.91], [-6.19, 2.92, 12.98], [-8.26, 1.46, 12.98], [-6.19, 0.0, 12.98], [-8.26, 0.0, 15.05], [-6.19, 4.38, 15.05], [-8.26, 2.92, 15.05], [-6.19, 2.92, 17.11], [-8.26, 1.46, 17.11], [-6.19, 0.0, 17.11], [-8.26, 0.0, 19.18], [-6.19, 4.38, 19.18], [-8.26, 2.92, 19.18], [-6.19, 2.92, 21.24], [-8.26, 1.46, 21.24], [-6.19, 0.0, 21.24], [-8.25, 5.83, 23.29], [-6.2, 4.37, 23.28], [-8.27, 2.91, 23.3], [-6.19, 2.9, 25.36], [-8.24, 1.42, 25.29], [-6.19, 5.83, 25.36], [-8.16, 5.68, 27.65], [-6.19, 4.26, 27.27], [-8.31, 2.78, 27.37], [-4.13, 5.75, 6.96], [-2.07, 4.3, 6.99], [-4.13, 2.81, 6.64], [-2.06, 2.92, 8.8], [-4.13, 1.41, 8.87], [-2.07, 5.84, 8.92], [-4.13, 5.83, 10.95], [-2.07, 4.37, 10.96], [-4.13, 2.91, 10.91], [-2.06, 2.92, 12.98], [-4.13, 1.46, 12.98], [-2.06, 0.0, 12.98], [-4.13, 0.0, 15.05], [-2.06, 4.38, 15.05], [-4.13, 2.92, 15.05], [-2.06, 2.92, 17.11], [-4.13, 1.46, 17.11], [-2.06, 0.0, 17.11], [-4.13, 0.0, 19.18], [-2.06, 4.38, 19.18], [-4.13, 2.92, 19.18], [-2.06, 2.92, 21.24], [-4.13, 1.46, 21.24], [-2.06, 0.0, 21.24], [-4.14, 5.83, 23.29], [-2.06, 4.37, 23.28], [-4.12, 2.91, 23.3], [-2.02, 2.91, 25.38], [-4.15, 1.42, 25.29], [-2.12, 0.0, 25.35], [-4.23, 5.68, 27.65], [-2.03, 4.3, 27.25], [-4.07, 2.78, 27.38], [-0.0, 5.75, 6.96], [-10.33, 4.3, 6.99], [-0.0, 2.81, 6.64], [-10.32, 2.92, 8.8], [-0.0, 1.41, 8.87], [-10.32, 5.84, 8.92], [-12.39, 5.83, 10.95], [-10.32, 4.37, 10.96], [-0.0, 2.91, 10.91], [-10.32, 2.92, 12.98], [0.0, 1.46, 12.98], [-10.32, 0.0, 12.98], [0.0, 0.0, 15.05], [-10.32, 4.38, 15.05], [0.0, 2.92, 15.05], [-10.32, 2.92, 17.11], [0.0, 1.46, 17.11], [-10.32, 0.0, 17.11], [0.0, 0.0, 19.18], [-10.32, 4.38, 19.18], [0.0, 2.92, 19.18], [-10.32, 2.92, 21.24], [0.0, 1.46, 21.24], [-10.32, 0.0, 21.24], [-12.39, 5.82, 23.31], [-10.33, 4.37, 23.28], [-0.0, 2.91, 23.3], [-10.36, 2.92, 25.38], [-0.0, 1.39, 25.34], [-10.27, 0.0, 25.35], [-12.39, 5.68, 27.23], [-10.36, 4.3, 27.25], [-12.39, 2.75, 27.55], [-1.56, 2.48, 47.12], [-0.01, 3.41, 46.48], [-3.11, 1.45, 45.83], [-0.01, 3.37, 44.52], [-3.11, 1.41, 43.86], [-1.56, 2.38, 43.21], [-3.11, 1.37, 41.91], [-1.56, 2.35, 41.25], [-0.02, 3.32, 40.59], [-1.56, 2.35, 39.27], [-0.02, 3.32, 38.61], [-3.11, 1.37, 37.95], [-0.02, 3.32, 36.63], [-3.11, 1.37, 35.97], [-1.56, 2.35, 35.31], [-3.09, 1.35, 34.01], [-1.57, 2.31, 33.4], [-0.01, 3.27, 32.74], [-1.55, 2.23, 31.47], [-1.56, 0.34, 30.77], [-2.84, 1.33, 29.79], [-4.66, 2.48, 47.12], [-3.11, 3.41, 46.48], [-6.21, 1.45, 45.83], [-3.11, 3.37, 44.52], [-6.21, 1.41, 43.86], [-4.66, 2.38, 43.21], [-6.21, 1.37, 41.91], [-4.66, 2.35, 41.25], [-3.11, 3.32, 40.59], [-4.66, 2.35, 39.27], [-3.11, 3.32, 38.61], [-6.21, 1.37, 37.95], [-3.11, 3.32, 36.63], [-6.21, 1.37, 35.97], [-4.66, 2.35, 35.31], [-6.21, 1.43, 34.02], [-4.68, 2.29, 33.3], [-3.08, 3.26, 32.71], [-4.67, 2.4, 31.4], [-4.47, 5.82, 29.49], [-6.21, 2.05, 29.14], [-3.11, 5.4, 47.12], [-1.56, 0.49, 46.48], [-4.66, 4.37, 45.83], [-1.56, 0.45, 44.52], [-4.66, 4.33, 43.86], [-3.11, 5.3, 43.21], [-4.66, 4.29, 41.91], [-3.11, 5.27, 41.25], [-1.56, 0.4, 40.59], [-3.11, 5.27, 39.27], [-1.56, 0.4, 38.61], [-4.66, 4.29, 37.95], [-1.56, 0.4, 36.63], [-4.66, 4.29, 35.97], [-3.11, 5.27, 35.31], [-4.66, 4.23, 34.03], [-3.15, 5.22, 33.3], [-1.56, 0.32, 32.69], [-2.98, 5.08, 31.25], [-3.07, 3.15, 30.79], [-4.42, 3.85, 29.78], [-7.76, 2.48, 47.12], [-6.21, 3.41, 46.48], [-9.3, 1.45, 45.83], [-6.21, 3.37, 44.52], [-9.31, 1.41, 43.86], [-7.76, 2.38, 43.21], [-9.31, 1.37, 41.91], [-7.76, 2.35, 41.25], [-6.21, 3.32, 40.59], [-7.76, 2.35, 39.27], [-6.21, 3.32, 38.61], [-9.31, 1.37, 37.95], [-6.21, 3.32, 36.63], [-9.31, 1.37, 35.97], [-7.76, 2.35, 35.31], [-9.33, 1.35, 34.01], [-7.74, 2.29, 33.3], [-6.21, 3.48, 32.57], [-7.74, 2.4, 31.39], [-7.93, 5.83, 29.49], [-9.57, 1.33, 29.79], [-6.21, 5.4, 47.12], [-4.66, 0.49, 46.48], [-7.76, 4.37, 45.83], [-4.66, 0.45, 44.52], [-7.76, 4.33, 43.86], [-6.21, 5.3, 43.21], [-7.76, 4.29, 41.91], [-6.21, 5.27, 41.25], [-4.66, 0.4, 40.59], [-6.21, 5.27, 39.27], [-4.66, 0.4, 38.61], [-7.76, 4.29, 37.95], [-4.66, 0.4, 36.63], [-7.76, 4.29, 35.97], [-6.21, 5.27, 35.31], [-7.75, 4.23, 34.03], [-6.21, 5.24, 33.38], [-4.7, 0.3, 32.86], [-6.2, 5.19, 30.08], [-6.21, 3.25, 30.58], [-8.0, 3.86, 29.77], [-10.85, 2.48, 47.12], [-9.3, 3.41, 46.48], [-0.01, 1.45, 45.83], [-9.3, 3.37, 44.52], [-0.01, 1.41, 43.86], [-10.85, 2.38, 43.21], [-0.02, 1.37, 41.91], [-10.85, 2.35, 41.25], [-9.31, 3.32, 40.59], [-10.85, 2.35, 39.27], [-9.31, 3.32, 38.61], [-0.02, 1.37, 37.95], [-9.31, 3.32, 36.63], [-0.02, 1.37, 35.97], [-10.85, 2.35, 35.31], [-0.02, 1.34, 34.03], [-10.85, 2.31, 33.4], [-9.33, 3.26, 32.71], [-10.86, 2.23, 31.47], [-10.85, 0.34, 30.77], [-0.01, 1.28, 30.12], [-9.3, 5.4, 47.12], [-7.76, 0.49, 46.48], [-10.85, 4.37, 45.83], [-7.76, 0.45, 44.52], [-10.85, 4.33, 43.86], [-9.31, 5.3, 43.21], [-10.85, 4.29, 41.91], [-9.31, 5.27, 41.25], [-7.76, 0.4, 40.59], [-9.31, 5.27, 39.27], [-7.76, 0.4, 38.61], [-10.85, 4.29, 37.95], [-7.76, 0.4, 36.63], [-10.85, 4.29, 35.97], [-9.31, 5.27, 35.31], [-10.86, 4.26, 34.02], [-9.27, 5.22, 33.3], [-7.72, 0.31, 32.86], [-9.44, 5.07, 31.27], [-9.34, 3.16, 30.79], [-10.93, 3.96, 29.93], [-0.01, 5.4, 47.12], [-10.85, 0.49, 46.48], [-1.56, 4.37, 45.83], [-10.85, 0.45, 44.52], [-1.56, 4.33, 43.86], [-0.01, 5.3, 43.21], [-1.56, 4.29, 41.91], [-0.02, 5.27, 41.25], [-10.85, 0.4, 40.59], [-0.02, 5.27, 39.27], [-10.85, 0.4, 38.61], [-1.56, 4.29, 37.95], [-10.85, 0.4, 36.63], [-1.56, 4.29, 35.97], [-0.02, 5.27, 35.31], [-1.56, 4.26, 34.02], [-0.02, 5.22, 33.37], [-10.87, 0.32, 32.69], [-0.02, 5.15, 31.35], [-0.01, 3.21, 30.84], [-1.49, 3.94, 29.92]], "relaxed_positions_A": [[-8.26, 5.75, 6.96], [-6.2, 4.3, 6.99], [-8.26, 2.81, 6.64], [-6.19, 2.92, 8.8], [-8.26, 1.41, 8.87], [-6.2, 5.84, 8.92], [-8.26, 5.83, 10.95], [-6.2, 4.37, 10.96], [-8.26, 2.91, 10.91], [-6.19, 2.92, 12.98], [-8.26, 1.46, 12.98], [-6.19, 0.0, 12.98], [-8.26, 0.0, 15.05], [-6.19, 4.38, 15.05], [-8.26, 2.92, 15.05], [-6.19, 2.92, 17.11], [-8.26, 1.46, 17.11], [-6.19, 0.0, 17.11], [-8.26, 0.0, 19.18], [-6.19, 4.38, 19.18], [-8.26, 2.92, 19.18], [-6.19, 2.92, 21.24], [-8.26, 1.46, 21.24], [-6.19, 0.0, 21.24], [-8.25, 5.84, 23.3], [-6.19, 4.39, 23.3], [-8.26, 2.93, 23.3], [-6.19, 2.93, 25.36], [-8.24, 1.44, 25.31], [-6.19, 5.86, 25.37], [-8.19, 5.66, 27.64], [-6.2, 4.29, 27.28], [-8.29, 2.78, 27.4], [-4.13, 5.75, 6.96], [-2.07, 4.3, 6.99], [-4.13, 2.81, 6.64], [-2.06, 2.92, 8.8], [-4.13, 1.41, 8.87], [-2.07, 5.84, 8.92], [-4.13, 5.83, 10.95], [-2.07, 4.37, 10.96], [-4.13, 2.91, 10.91], [-2.06, 2.92, 12.98], [-4.13, 1.46, 12.98], [-2.06, 0.0, 12.98], [-4.13, 0.0, 15.05], [-2.06, 4.38, 15.05], [-4.13, 2.92, 15.05], [-2.06, 2.92, 17.11], [-4.13, 1.46, 17.11], [-2.06, 0.0, 17.11], [-4.13, 0.0, 19.18], [-2.06, 4.38, 19.18], [-4.13, 2.92, 19.18], [-2.06, 2.92, 21.24], [-4.13, 1.46, 21.24], [-2.06, 0.0, 21.24], [-4.14, 5.84, 23.3], [-2.06, 4.38, 23.31], [-4.12, 2.93, 23.3], [-2.03, 2.94, 25.39], [-4.15, 1.44, 25.31], [-2.13, 0.02, 25.36], [-4.21, 5.65, 27.64], [-2.06, 4.31, 27.29], [-4.1, 2.78, 27.41], [-0.0, 5.75, 6.96], [-10.33, 4.3, 6.99], [-0.0, 2.81, 6.64], [-10.32, 2.92, 8.8], [-0.0, 1.41, 8.87], [-10.32, 5.84, 8.92], [-12.39, 5.83, 10.95], [-10.32, 4.37, 10.96], [-0.0, 2.91, 10.91], [-10.32, 2.92, 12.98], [0.0, 1.46, 12.98], [-10.32, 0.0, 12.98], [0.0, 0.0, 15.05], [-10.32, 4.38, 15.05], [0.0, 2.92, 15.05], [-10.32, 2.92, 17.11], [0.0, 1.46, 17.11], [-10.32, 0.0, 17.11], [0.0, 0.0, 19.18], [-10.32, 4.38, 19.18], [0.0, 2.92, 19.18], [-10.32, 2.92, 21.24], [0.0, 1.46, 21.24], [-10.32, 0.0, 21.24], [-12.39, 5.82, 23.32], [-10.33, 4.38, 23.31], [-0.0, 2.9, 23.31], [-10.36, 2.94, 25.39], [-0.0, 1.38, 25.37], [-10.26, 0.02, 25.36], [-12.39, 5.68, 27.25], [-10.33, 4.31, 27.29], [-12.39, 2.73, 27.56], [-1.56, 2.47, 47.22], [-0.01, 3.4, 46.59], [-3.11, 1.44, 45.93], [-0.01, 3.36, 44.63], [-3.11, 1.4, 43.97], [-1.56, 2.37, 43.32], [-3.11, 1.36, 42.02], [-1.56, 2.34, 41.36], [-0.01, 3.31, 40.7], [-1.56, 2.34, 39.38], [-0.01, 3.31, 38.72], [-3.11, 1.36, 38.06], [-0.01, 3.31, 36.74], [-3.11, 1.36, 36.08], [-1.56, 2.34, 35.42], [-3.08, 1.35, 34.09], [-1.56, 2.31, 33.49], [-0.01, 3.27, 32.8], [-1.55, 2.21, 31.53], [-1.55, 0.34, 30.83], [-2.84, 1.31, 29.8], [-4.65, 2.47, 47.22], [-3.11, 3.4, 46.59], [-6.2, 1.44, 45.93], [-3.11, 3.36, 44.63], [-6.2, 1.4, 43.97], [-4.66, 2.37, 43.32], [-6.2, 1.36, 42.02], [-4.66, 2.34, 41.36], [-3.11, 3.31, 40.7], [-4.66, 2.34, 39.38], [-3.11, 3.31, 38.72], [-6.2, 1.36, 38.06], [-3.11, 3.31, 36.74], [-6.2, 1.36, 36.08], [-4.66, 2.34, 35.42], [-6.2, 1.43, 34.09], [-4.67, 2.29, 33.39], [-3.07, 3.27, 32.77], [-4.66, 2.4, 31.46], [-4.41, 5.76, 29.52], [-6.2, 2.02, 29.17], [-3.11, 5.39, 47.22], [-1.56, 0.48, 46.59], [-4.65, 4.36, 45.93], [-1.56, 0.44, 44.63], [-4.66, 4.32, 43.97], [-3.11, 5.29, 43.32], [-4.66, 4.28, 42.02], [-3.11, 5.26, 41.36], [-1.56, 0.39, 40.7], [-3.11, 5.26, 39.38], [-1.56, 0.39, 38.72], [-4.66, 4.28, 38.06], [-1.56, 0.39, 36.74], [-4.66, 4.28, 36.08], [-3.11, 5.26, 35.42], [-4.66, 4.21, 34.11], [-3.14, 5.21, 33.4], [-1.56, 0.29, 32.75], [-3.0, 5.08, 31.24], [-3.06, 3.15, 30.87], [-4.39, 3.82, 29.8], [-7.75, 2.47, 47.22], [-6.2, 3.4, 46.59], [-9.3, 1.44, 45.93], [-6.2, 3.36, 44.63], [-9.3, 1.4, 43.97], [-7.75, 2.37, 43.32], [-9.3, 1.36, 42.02], [-7.75, 2.34, 41.36], [-6.2, 3.31, 40.7], [-7.75, 2.34, 39.38], [-6.2, 3.31, 38.72], [-9.3, 1.36, 38.06], [-6.2, 3.31, 36.74], [-9.3, 1.36, 36.08], [-7.75, 2.34, 35.42], [-9.33, 1.35, 34.09], [-7.74, 2.29, 33.39], [-6.2, 3.49, 32.62], [-7.74, 2.4, 31.45], [-7.98, 5.76, 29.51], [-9.56, 1.3, 29.8], [-6.2, 5.39, 47.22], [-4.65, 0.48, 46.59], [-7.75, 4.36, 45.93], [-4.65, 0.44, 44.63], [-7.75, 4.32, 43.97], [-6.2, 5.29, 43.32], [-7.75, 4.28, 42.02], [-6.2, 5.26, 41.36], [-4.66, 0.39, 40.7], [-6.2, 5.26, 39.38], [-4.66, 0.39, 38.72], [-7.75, 4.28, 38.06], [-4.66, 0.39, 36.74], [-7.75, 4.28, 36.08], [-6.2, 5.26, 35.42], [-7.75, 4.21, 34.11], [-6.2, 5.24, 33.49], [-4.69, 0.3, 32.94], [-6.2, 5.16, 30.03], [-6.2, 3.22, 30.65], [-8.02, 3.83, 29.8], [-10.85, 2.47, 47.22], [-9.3, 3.4, 46.59], [-0.01, 1.44, 45.93], [-9.3, 3.36, 44.63], [-0.01, 1.4, 43.97], [-10.85, 2.37, 43.32], [-0.01, 1.36, 42.02], [-10.85, 2.34, 41.36], [-9.3, 3.31, 40.7], [-10.85, 2.34, 39.38], [-9.3, 3.31, 38.72], [-0.01, 1.36, 38.06], [-9.3, 3.31, 36.74], [-0.01, 1.36, 36.08], [-10.85, 2.34, 35.42], [-0.01, 1.33, 34.1], [-10.84, 2.3, 33.49], [-9.34, 3.26, 32.77], [-10.86, 2.21, 31.53], [-10.85, 0.34, 30.83], [-0.01, 1.29, 30.14], [-9.3, 5.39, 47.22], [-7.75, 0.48, 46.59], [-10.85, 4.36, 45.93], [-7.75, 0.44, 44.63], [-10.85, 4.32, 43.97], [-9.3, 5.29, 43.32], [-10.85, 4.28, 42.02], [-9.3, 5.26, 41.36], [-7.75, 0.39, 40.7], [-9.3, 5.26, 39.38], [-7.75, 0.39, 38.72], [-10.85, 4.28, 38.06], [-7.75, 0.39, 36.74], [-10.85, 4.28, 36.08], [-9.3, 5.26, 35.42], [-10.86, 4.25, 34.11], [-9.26, 5.21, 33.4], [-7.71, 0.3, 32.94], [-9.41, 5.08, 31.26], [-9.34, 3.15, 30.87], [-10.93, 3.9, 29.97], [-0.01, 5.39, 47.22], [-10.85, 0.48, 46.59], [-1.56, 4.36, 45.93], [-10.85, 0.44, 44.63], [-1.56, 4.32, 43.97], [-0.01, 5.29, 43.32], [-1.56, 4.28, 42.02], [-0.01, 5.26, 41.36], [-10.85, 0.39, 40.7], [-0.01, 5.26, 39.38], [-10.85, 0.39, 38.72], [-1.56, 4.28, 38.06], [-10.85, 0.39, 36.74], [-1.56, 4.28, 36.08], [-0.01, 5.26, 35.42], [-1.55, 4.25, 34.11], [-0.01, 5.22, 33.47], [-10.85, 0.29, 32.75], [-0.01, 5.14, 31.39], [-0.01, 3.2, 30.93], [-1.47, 3.9, 29.97]], "largest_force_eV_per_A": 0.056}, "notes_on_the_results": {"warnings": ["Alone, the slab of TiCoSb has states deep in its gap, as a face that isn't fully reconstructed does. Its bare levels, the dipole and the work may therefore be far from a real surface's, and so may the line-up where the crystals hardly bond.", "The joined cell has rearranged, moving an atom of Li in Li₂O by 1.4 Å, and another search could end elsewhere.", "The crystals have begun to react or mix, and the values include that. These atoms have lost at least half of their shortest bonds to their own crystal, and are bonded to the other: 1 Li of Li₂O (from O to Sb)."]}, "run_times": ["structure search with the learned potential PET-MAD and D3 (267 atoms): 617 s on 16 vCPUs (AMD EPYC).", "r²SCAN+rVV10 potentials and edges of a bulk crystal in our DFT code, 2 runs (3 atoms): 4 to 10 s each on 16 vCPUs (AMD EPYC, Intel Xeon).", "HSE06 band edges of a bulk crystal in our DFT code, 2 runs (3 atoms): 4 to 9 s each on 16 vCPUs (AMD EPYC).", "r²SCAN+rVV10 relaxation of a slab in our DFT code, 4 runs (99 to 267 atoms): 133 to 4,495 s each on 16 vCPUs (AMD EPYC, Intel Xeon).", "r²SCAN+rVV10 single point of a slab in our DFT code, 3 runs (99 to 267 atoms): 42 to 605 s each on 16 vCPUs (AMD EPYC)."]}